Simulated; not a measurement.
{"property": "how strain changes a point defect's energies", "host": "silicon", "formula": "Si", "defect": "Sb on a site of Si paired with an interstitial H", "symbol": "Sb_Si–H_i", "method": "Plane-wave PAW DFT, in a supercell of 256 sites with one k-point away from Γ, Gaussian smearing of 0.01 eV and no symmetry, at 0 K and without vibrations, dispersion or spin–orbit coupling. Each charge starts from its own lowest site, structure and spin, which a search of many sites, rebonded shapes and random moves had found in r²SCAN and HSE06, without strain and with an older build. HSE06 relaxed the atoms to 0.005 eV/Å without strain, and to 0.01 at each strain of the series. DD-r²SCAN and r²SCAN each moved the atoms again, without strain. Each method has its own lattice and elastic constants, and its cutoff's middle is 510 eV in HSE06, 570 eV in DD-r²SCAN and 570 eV in r²SCAN. DD-r²SCAN is a dielectric-dependent global hybrid on r²SCAN, whose 8.5% of exact exchange is the inverse of r²SCAN's optical permittivity. G₀W₀ gives only the slope of the host's gap, on r²SCAN's orbitals and lattice and among 6×6×6 k-points, and warned that its gap or screening isn't converged. Each relaxed cell was searched for lower electronic states. A strained one starts from the unstrained structure and magnetic order, so another form may come lower under strain. Dipoles come from the stress less the perfect supercell's, averaged over the defect's own symmetry. Charged formation energies have Kumagai and Oba's correction, with r²SCAN's static permittivity and its slope in the strain. Their dipoles take the band edge's own slope, in place of the program's estimated offset.", "known_error": "Against measurements, and as a share of their mean size, HSE06 missed the volumes of 12 dopants in Si, Ge, GaAs and diamond by 20% on average, the pressure shifts of 16 levels in Si, Ge, GaAs and InP by 19%, and the traceless dipoles of 6 defects in Si and diamond by 26%, with every clear sign right. Most of those levels' shifts are largely the band's own. No other host was checked, and so no oxide or nitride.", "definitions": "Strain and stress are positive in tension. The conventional cell's a lies along x and its b in the plane of x and y, and tensors are listed as xx, yy, zz, yz, xz and xy. The elastic dipole is minus the formation energy's slope in the strain, with the atoms' chemical potentials fixed. The relaxation volume is that energy's slope in the pressure, where 1 Å³ is 6.24 meV/GPa. It's the crystal's change of volume at a fixed number of sites. An atom's listed neighbours are only its nearest, and may leave out bonds that are over about a tenth longer. A charged defect's values depend on where its electrons go, and have the Fermi level tied to the valence band's top unless they name the conduction band. Where a strain splits either edge, dipoles and slopes take its mean, while the series takes the highest valence state and the lowest conduction one. Under biaxial strain the crystal is a film on the named plane with a free face, and under uniaxial stress a bar along the named direction with free sides, both by linear elasticity. Slopes are for the printed orientation under each equivalent plane or direction. The series takes at each sign the one that lowers the energy most, as if the defect could turn. Each charge is oriented and turned by itself, so the difference of two charges' printed slopes needn't be a level's.", "notes": ["At the charge +2: In the search this pair lay above its separated parts at every Fermi level, so it isn't bound, and would last only while they can't move."], "host_crystal": {"space_group": "Fd-3m", "a_b_c_Å": {"HSE06": [5.439, 5.439, 5.439], "DD-r²SCAN": [5.438, 5.438, 5.438], "r²SCAN": [5.444, 5.444, 5.444]}, "volume_per_atom_Å3": {"HSE06": 20.11, "DD-r²SCAN": 20.1, "r²SCAN": 20.17}, "bulk_modulus_GPa": {"HSE06": 98, "DD-r²SCAN": 99, "r²SCAN": 97}, "elastic_constants_in_HSE06_GPa": {"C11": 169, "C12": 63, "C44": 81}, "band_gap_eV": {"HSE06": 1.14, "DD-r²SCAN": 1.13, "r²SCAN": 0.77}, "gap_under_pressure_meV_per_GPa": {"HSE06": -17.8, "DD-r²SCAN": -17.0, "r²SCAN": -17.7, "G₀W₀": -15.4}, "dipole_to_add_per_unit_charge_for_the_conduction_band_in_HSE06_eV": [-1.7, -1.7, -1.7, 0.0, 0.0, 0.0]}, "states": [{"charge": 2, "net_spin_μB": 0, "structure_in_HSE06": {"point_group_within_0.04_Å": "m", "in_words": "One Sb has 4 Si at 2.54 to 2.56 Å and 1 H at 2.99 Å, and lies on a site of Si, which in the perfect crystal has 4 neighbours at a mean 2.35 Å. One H lies between the sites, with 2 Si at 1.57 to 1.60 Å. The host's other largest moves are Si by 0.43 Å and Si by 0.40 Å.", "nearest_atoms_Å": ["Sb 1.03 -1.03 -0.30", "H -1.03 1.03 0.30", "Si -0.28 0.27 1.44", "Si -2.01 2.01 -0.52", "Si 2.48 -2.48 1.21", "Si -0.52 -2.45 -1.76", "Si 2.45 0.52 -1.76"]}, "Bader_charges_and_volumes_in_HSE06": "Sb -0.44 e and 30.7 Å³; H -0.77 e and 8.4 Å³", "elastic_dipole_eV": {"HSE06": [12.7, 12.7, 13.0, -1.5, 1.5, -1.2], "DD-r²SCAN": [12.9, 12.9, 13.2, -1.5, 1.5, -1.2], "r²SCAN": [12.8, 12.8, 13.2, -1.5, 1.5, -1.2]}, "relaxation_volume_Å3": {"HSE06": 20.9, "DD-r²SCAN": 21.0, "r²SCAN": 21.5}, "relaxation_volume_with_the_Fermi_level_at_the_conduction_band_Å3": {"HSE06": 15.3, "DD-r²SCAN": 15.6, "r²SCAN": 15.8}, "slopes_of_the_formation_energy": {"meV_per_%_of_biaxial_strain": {"(0 0 1)": {"HSE06": -158, "DD-r²SCAN": -161, "r²SCAN": -160}, "(0 1 0), (1 0 0)": {"HSE06": -163, "DD-r²SCAN": -166, "r²SCAN": -166}}, "meV_per_%_of_strain_under_uniaxial_stress": {"[1 1 0], [1 0 -1], [0 1 1]": {"HSE06": -61, "DD-r²SCAN": -62, "r²SCAN": -62}, "[1 -1 0]": {"HSE06": -86, "DD-r²SCAN": -88, "r²SCAN": -88}, "[1 0 1], [0 1 -1]": {"HSE06": -92, "DD-r²SCAN": -94, "r²SCAN": -94}}}}, {"charge": 0, "net_spin_μB": 0, "structure_in_HSE06": {"point_group_within_0.04_Å": "3m", "in_words": "One H lies between the sites, with 1 Si at 1.56 Å. One Sb has 3 Si at 2.56 Å and 1 Si at 2.89 Å, and lies 0.19 Å from a site of Si, which in the perfect crystal has 4 neighbours at a mean 2.35 Å. One Si has 1 H at 1.56 Å and 3 Si at 2.32 to 2.33 Å, and lies 0.73 Å from a site of Si, which in the perfect crystal has 4 neighbours at a mean 2.35 Å.", "nearest_atoms_Å": ["Si -0.26 -0.26 0.26", "H -1.16 -1.16 1.16", "Sb 1.41 1.41 -1.41", "Si 1.58 -1.26 1.26", "Si -1.26 1.58 1.26", "Si -1.26 -1.26 -1.58", "Si 2.97 0.11 -2.97", "Si 0.11 2.97 -2.97", "Si 2.97 2.97 -0.11"]}, "Bader_charges_and_volumes_in_HSE06": "H -0.66 e and 6.4 Å³; Sb -0.27 e and 30.8 Å³; Si +0.53 e and 16.1 Å³", "elastic_dipole_eV": {"HSE06": [8.0, 8.0, 8.0, -0.5, -0.5, 0.5], "DD-r²SCAN": [8.3, 8.3, 8.3, -0.5, -0.5, 0.5], "r²SCAN": [8.2, 8.2, 8.2, -0.5, -0.5, 0.5]}, "relaxation_volume_Å3": {"HSE06": 13.1, "DD-r²SCAN": 13.5, "r²SCAN": 13.6}, "slopes_of_the_formation_energy": {"meV_per_%_of_biaxial_strain": {"(0 0 1), (0 1 0), (1 0 0)": {"HSE06": -101, "DD-r²SCAN": -106, "r²SCAN": -104}}, "meV_per_%_of_strain_under_uniaxial_stress": {"[1 1 0], [1 0 -1], [0 1 -1]": {"HSE06": -53, "DD-r²SCAN": -55, "r²SCAN": -54}, "[1 -1 0], [0 1 1], [1 0 1]": {"HSE06": -41, "DD-r²SCAN": -44, "r²SCAN": -44}}}}], "levels": [{"transition": "(+2/0)", "notes": ["In r²SCAN it lies outside the gap."], "above_the_valence_band_eV": {"HSE06": 0.04, "DD-r²SCAN": 0.02, "r²SCAN": -0.16}, "growth_of_its_distance_from_the_valence_band_meV_per_GPa": {"HSE06": -24, "DD-r²SCAN": -23, "r²SCAN": -24}, "growth_of_its_distance_from_the_conduction_band_meV_per_GPa": {"HSE06": 7, "DD-r²SCAN": 6, "r²SCAN": 7}}], "agreement_of_the_methods": "Each of the defect's volumes and slopes has 3 methods. Of the 13 that aren't close to zero, they agree on every sign, and their range is a median 3% of the largest size. They agree on the order of the charges' volumes.", "series_in_HSE06": {"hydrostatic_pressure": {"volume_change_%": [-1.5, 0.0, 1.5], "pressure_GPa": [1.52, 0.0, -1.42], "band_gap_eV": [1.109, 1.136, 1.162], "charge_+2": {"change_in_formation_energy_meV": [195, 0, -190], "the_same_at_the_conduction_band_meV": [141, 0, -138], "mean_distance_from_Sb_to_its_4_nearest_Si_Å": [2.54, 2.552, 2.563], "mean_distance_from_H_to_its_2_nearest_Si_Å": [1.581, 1.586, 1.592]}, "charge_0": {"change_in_formation_energy_meV": [122, 0, -120], "mean_distance_from_H_to_its_1_nearest_Si_Å": [1.563, 1.561, 1.559], "mean_distance_from_Sb_to_its_3_nearest_Si_Å": [2.546, 2.557, 2.568]}, "(+2/0)_above_the_valence_band_eV": [0.008, 0.044, 0.079]}, "biaxial_strain_on_(0 0 1)_unless_another_is_named": {"strain_%": [-2.0, -1.0, 0.0, 1.0, 2.0], "stress_GPa": [-3.92, -1.9, 0.0, 1.8, 3.49], "volume_change_per_unit_strain": 1.26, "band_gap_eV": [0.89, 1.015, 1.136, 0.965, 0.8], "rise_of_the_valence_top_beyond_its_mean_slope_meV": [97, 46, 0, 86, 169], "what_spin–orbit_coupling_would_add_to_that_rise_meV": [0, 0, 0, -14, -15], "charge_+2": {"plane": ["(0 0 1)", "(0 0 1)", null, "(0 1 0)", "(0 1 0)"], "change_in_formation_energy_meV": [506, 249, 0, 8, 8], "the_same_at_the_conduction_band_meV": [14, 7, 0, -335, -664], "mean_distance_from_Sb_to_its_4_nearest_Si_Å": [2.535, 2.543, 2.552, 2.561, 2.572], "mean_distance_from_H_to_its_2_nearest_Si_Å": [1.578, 1.582, 1.586, 1.591, 1.597]}, "charge_0": {"change_in_formation_energy_meV": [198, 100, 0, -102, -207], "mean_distance_from_H_to_its_1_nearest_Si_Å": [1.564, 1.563, 1.561, 1.56, 1.558], "mean_distance_from_Sb_to_its_3_nearest_Si_Å": [2.54, 2.549, 2.557, 2.566, 2.575]}, "(+2/0)_above_the_valence_band_eV": [-0.11, -0.03, 0.044, -0.011, -0.063], "notes": ["At -2%, -1%, +1% and +2%, (+2/0) lies in the valence band, so the charge +2 isn't stable in the gap there, though the supercell holds it."]}, "uniaxial_stress_along_[1 1 0]_unless_another_is_named": {"strain_%": [-1.0, 0.0, 1.0], "stress_GPa": [-1.76, 0.0, 1.7], "volume_change_per_unit_strain": 0.59, "band_gap_eV": [1.027, 1.136, 1.048], "rise_of_the_valence_top_beyond_its_mean_slope_meV": [74, 0, 40], "what_spin–orbit_coupling_would_add_to_that_rise_meV": [-13, 0, -5], "charge_+2": {"direction": ["[1 0 -1]", null, "[1 0 1]"], "change_in_formation_energy_meV": [208, 0, -14], "the_same_at_the_conduction_band_meV": [-10, 0, -190], "mean_distance_from_Sb_to_its_4_nearest_Si_Å": [2.547, 2.552, 2.556], "mean_distance_from_H_to_its_2_nearest_Si_Å": [1.587, 1.586, 1.591]}, "charge_0": {"direction": ["[1 -1 0]", null, "[1 1 0]"], "change_in_formation_energy_meV": [40, 0, -55], "mean_distance_from_H_to_its_1_nearest_Si_Å": [1.56, 1.561, 1.559], "mean_distance_from_Sb_to_its_3_nearest_Si_Å": [2.552, 2.557, 2.56]}, "(+2/0)_above_the_valence_band_eV": [-0.04, 0.044, 0.024], "notes": ["At -1%, (+2/0) lies in the valence band, so the charge +2 isn't stable in the gap there, though the supercell holds it."]}}, "run_times": ["HSE06 relaxation and search for lower states of the perfect supercell, in the DFT code (256 atoms): 48 s on one H200.", "HSE06 relaxation and search for lower states, in the DFT code, 2 runs (257 atoms): 55 to 67 s each on one H100.", "HSE06 relaxations and searches for lower states under strain of the perfect supercell, in the DFT code, 7 runs (256 atoms): 78 to 147 s each on one H200.", "HSE06 relaxations and searches for lower states under strain, in the DFT code, 2 runs (257 atoms): 367 to 475 s each on one H100.", "DD-r²SCAN relaxation and search for lower states of the perfect supercell, in the DFT code (256 atoms): 62 s on one H200.", "DD-r²SCAN relaxation and search for lower states, in the DFT code, 2 runs (257 atoms): 75 to 86 s each on one H100.", "r²SCAN relaxation and search for lower states of the perfect supercell, in the DFT code (256 atoms): 229 s on 16 vCPUs (AMD EPYC).", "r²SCAN relaxation and search for lower states, in the DFT code, 2 runs (257 atoms): 569 to 737 s each on 16 vCPUs (Intel Xeon)."]}